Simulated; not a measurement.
{"formula": "Rb2Li2TiS4", "space_group": "P4_2/mcm", "property": "orbital make-up of the electronic states", "method": {"name": "r²SCAN+rVV10, with Löwdin's projections of the states", "program": "our DFT code", "known_error": "In our tests on 61 crystals, our DFT code and VASP agreed within 0.05 eV on a centre and 1 point on a share nine times in ten, but another choice of orbitals often changes a share by 10 to 60% of itself, and typically moves a centre by 0.1 eV, or by 0.3 for an early metal's d and 0.7 for a metal's p."}, "notes": ["Our DFT code projects the states on free atoms' orbitals, made orthogonal by Löwdin's method, and our own script averages over energy, so counts and shares are approximate.", "A shell's centre is the mean energy of the middle 80% of its filled states, over all its element's atoms, and its marks are the means around their 10% and 90% points. Its count includes its share of the bonds, so a formally empty shell has one too.", "Energies are from the valence-band top, and states are counted down to −17 eV. A shell may have gaps between its marks, so its centre is a mean and needn't be a level. Weight in a distant band can pull a mark far out, and the centre too.", "The shares of the highest filled and the lowest empty state are means over any states that are degenerate with them. Those within 0.3 eV can differ, since a flatter band nearby can outweigh that state.", "The rest of the states lies in shells that aren't named, such as most elements' outer s, or in no orbital, as between the atoms. Most metals' empty p shells aren't projected on, so their neighbours' counts and shares take in part of that weight.", "These states are calculated without spin–orbit coupling, which would split Rb 4p.", "The remaining notes are on the crystal's structure and ground state.", "The gap in r²SCAN+rVV10 is typically 20 to 30% too narrow, by our tests."], "values": {"filled_shells": {"Rb 4p": {"electrons_per_atom": 6.0, "centre_eV": -10.34, "lower_mark_eV": -10.7, "upper_mark_eV": -10.2}, "Ti 3d": {"electrons_per_atom": 2.7, "centre_eV": null, "lower_mark_eV": null, "upper_mark_eV": -1.5}, "S 3p": {"electrons_per_atom": 5.0, "centre_eV": -1.65, "lower_mark_eV": -2.5, "upper_mark_eV": -0.6}}, "shares_within_0.3_eV_of_the_valence_band_top_percent": {"S 3p": 98, "Ti 3d": 1, "the rest": 2}, "shares_within_0.3_eV_of_the_conduction_band_bottom_percent": {"Ti 3d": 74, "S 3p": 16, "the rest": 10}, "shares_of_the_highest_filled_state_percent": {"S 3p": 99, "the rest": 1}, "shares_of_the_lowest_empty_state_percent": {"Ti 3d": 76, "S 3p": 12, "the rest": 12}}, "structure": {"cell": {"a": 5.869, "c": 12.936}, "sites": [["Rb", "4i", 0.2677, 0.2677, 0], ["Li", "4e", 0, 0.5, 0.25], ["Ti", "2b", 0, 0, 0.25], ["S", "8o", 0.2245, 0.2245, 0.3483]], "relaxed_in": "r²SCAN+rVV10", "starting_structure": "a guess, made by putting other elements into another crystal's structure, and relaxing or resizing it with learned potentials"}, "ground_state": {"method": "r²SCAN+rVV10", "program": "our DFT code", "energy_above_hull_meV_per_atom": 0, "magnetic_order": "none"}, "notes_on_the_results": {"notes": ["Part of Ti 3d lies far down, among the s bands, which pull its lower mark down to −6.0 eV, and can pull its centre too, which comes out at −1.93 eV, so neither is given as a value.", "The highest energy at which Rb 4p holds most of the states is −10.15 eV, and the next band begins 7.25 eV above that."]}, "run_times": {"this_property": ["Our DFT code, r²SCAN+rVV10 single point with density of states (18 atoms, 75 k-points, 500-point k-mesh for the density of states): 56 s on 16 vCPUs (Intel Xeon)."]}}